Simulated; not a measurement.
{"material": "amorphous Ge₂₆As₂₂Te₃₃.₈Se₁₈.₂", "family": "chalcogenide glasses", "design": {"Ge": 26, "As": 22, "Sb": 0, "Si": 0, "Ga": 0, "chalcogens": {"Te": 65, "Se": 35}}, "nominal_atomic_percent": {"Ge": 26, "As": 22, "Te": 33.8, "Se": 18.2}, "method": "One small cell of this glass, which a learned potential quenched from the melt. r²SCAN-D3 in the DFT code relaxed the atoms without spin, in a cell whose volume the potential had set, and HSE06 was run on the result. A gap lies between a cell's highest filled and lowest empty levels at Γ. The gap without tail states leaves about four orbitals per hundred atoms out of each band. The formation energy is from the elements' crystals, with no correction. The quench is many orders of magnitude faster than any real melt's, and the glass has no hydrogen or pores, so a deposited film may be denser or lighter. This composition may crystallise or unmix when it is really melted. In tests r²SCAN-D3 lowered the potential's resting cells by 20 to 75 meV/atom, so the potential's structures are approximate.", "check_against_measurements": "None of these values has been checked against measurements.", "atoms_in_the_cell": {"As": 18, "Ge": 21, "Se": 15, "Te": 27}, "shows_crystalline_order": false, "formation_energy_ev_per_atom": 0.009, "r2scan_gap_ev": 0.591, "r2scan_gap_without_tail_states_ev": 1.084, "hse06_gap_ev": 0.845, "hse06_gap_without_tail_states_ev": 1.425, "relaxation": {"converged": true, "steps": 10, "energy_change_ev": -1.553, "largest_force_left_ev_per_angstrom": 0.036}, "structure_from_the_learned_potential": {"cubic_cell_side_angstrom": 13.664, "positions_angstrom": {"As": [[1.568, 12.636, 3.225], [7.857, 8.808, 2.191], [4.088, 3.34, 6.794], [11.697, 9.122, 4.721], [12.408, 7.844, 12.254], [1.67, 2.828, 9.877], [0.34, 4.432, 11.28], [10.669, 6.408, 11.125], [6.865, 4.092, 8.837], [12.542, 3.255, 7.487], [9.638, 11.686, 7.074], [1.331, 5.491, 6.62], [2.74, 4.602, 8.477], [9.492, 5.987, 13.317], [2.919, 4.529, 4.926], [5.64, 7.687, 2.192], [3.135, 9.799, 10.842], [9.504, 12.388, 3.037]], "Ge": [[8.051, 1.273, 0.09], [1.585, 10.474, 4.447], [2.678, 7.179, 13.395], [11.664, 0.477, 0.224], [6.043, 4.371, 13.571], [11.02, 4.05, 0.194], [9.716, 10.838, 13.039], [4.35, 7.076, 8.952], [5.538, 11.734, 4.06], [9.753, 10.642, 4.828], [2.841, 13.407, 5.245], [0.117, 1.918, 5.802], [9.717, 8.52, 10.239], [6.546, 0.379, 7.376], [10.197, 3.804, 6.734], [0.699, 8.934, 7.727], [3.944, 1.28, 13.269], [5.478, 0.713, 10.367], [0.972, 3.836, 13.606], [10.465, 0.261, 6.385], [10.876, 7.69, 6.61]], "Se": [[7.23, 11.74, 6.954], [4.394, 13.525, 8.494], [9.218, 4.602, 8.769], [2.498, 7.66, 6.664], [4.857, 9.49, 9.235], [9.034, 8.51, 7.932], [7.962, 3.321, 12.375], [1.593, 0.572, 7.088], [7.702, 0.85, 9.592], [12.945, 4.654, 1.437], [5.966, 4.894, 6.731], [1.443, 2.86, 4.038], [13.301, 10.457, 6.032], [2.878, 5.054, 0.791], [10.087, 2.142, 1.495]], "Te": [[12.237, 0.298, 4.469], [4.098, 2.941, 11.148], [1.06, 8.882, 0.896], [3.731, 11.872, 1.996], [5.43, 2.228, 1.527], [7.507, 11.413, 1.53], [5.094, 8.199, 13.367], [7.14, 5.519, 2.177], [5.158, 12.78, 12.383], [3.635, 10.951, 6.061], [11.716, 10.117, 11.001], [10.171, 5.729, 5.016], [6.454, 6.166, 10.416], [8.64, 1.961, 5.638], [10.871, 7.963, 0.728], [7.696, 9.025, 4.783], [5.226, 0.758, 4.73], [11.608, 11.671, 1.628], [9.782, 13.414, 12.039], [7.781, 9.635, 11.474], [1.891, 8.111, 3.386], [11.849, 2.944, 11.605], [12.645, 7.054, 8.442], [2.12, 7.254, 10.786], [1.305, 10.903, 9.326], [1.416, 1.267, 0.295], [11.636, 1.073, 8.573]]}}, "structure_relaxed_by_dft": {"cubic_cell_side_angstrom": 13.664, "positions_angstrom": {"As": [[1.547, 12.364, 2.891], [7.872, 8.648, 2.22], [4.15, 3.239, 6.926], [11.745, 9.011, 4.859], [12.286, 7.977, 12.073], [1.796, 2.737, 9.999], [0.377, 4.419, 11.224], [10.47, 6.543, 11.043], [6.964, 4.051, 8.822], [12.53, 3.103, 7.597], [9.647, 11.661, 7.05], [1.361, 5.42, 6.856], [2.872, 4.559, 8.657], [9.358, 6.139, 13.255], [2.963, 4.592, 5.145], [5.654, 7.57, 2.37], [3.544, 9.782, 10.453], [9.585, 12.215, 3.047]], "Ge": [[8.019, 1.293, 0.371], [1.644, 10.388, 4.345], [2.731, 7.26, 13.358], [11.66, 0.643, 0.335], [6.152, 4.567, 13.63], [10.907, 4.134, 0.022], [9.653, 10.924, 13.064], [4.725, 6.879, 8.911], [5.649, 11.68, 4.103], [9.772, 10.519, 4.862], [2.754, 13.396, 5.025], [0.106, 2.051, 5.718], [9.374, 8.655, 10.288], [6.477, 0.465, 7.418], [10.29, 3.744, 6.716], [0.579, 8.962, 7.739], [3.869, 1.425, 13.457], [5.477, 0.472, 10.421], [0.912, 3.877, 13.555], [10.571, 0.157, 6.239], [10.758, 7.666, 6.744]], "Se": [[7.288, 11.821, 6.896], [4.356, 13.259, 8.58], [9.306, 4.566, 8.715], [2.334, 7.668, 6.73], [5.152, 9.373, 8.822], [8.817, 8.456, 7.913], [7.772, 3.117, 12.407], [1.812, 0.927, 6.931], [7.654, 0.763, 9.69], [12.878, 4.827, 1.228], [5.943, 4.942, 6.748], [1.271, 3.313, 4.038], [13.267, 10.496, 6.049], [2.899, 5.039, 0.585], [10.106, 2.364, 1.533]], "Te": [[12.387, 0.341, 4.343], [4.258, 2.883, 11.197], [0.853, 8.712, 0.803], [3.792, 11.566, 1.938], [5.166, 2.627, 1.636], [7.572, 11.301, 1.569], [5.164, 8.16, 13.525], [7.195, 5.43, 2.42], [4.99, 12.858, 12.633], [3.558, 11.06, 6.039], [11.451, 10.204, 10.859], [10.34, 5.718, 5.062], [6.709, 6.07, 10.518], [8.785, 1.951, 5.607], [10.865, 8.017, 0.634], [7.753, 8.867, 4.82], [5.144, 0.643, 4.679], [11.723, 11.675, 1.704], [9.756, 13.568, 12.238], [7.568, 10.034, 11.467], [1.595, 7.991, 3.382], [11.804, 3.04, 11.42], [12.541, 7.179, 8.585], [2.391, 7.294, 10.713], [1.382, 10.834, 9.323], [1.27, 1.279, 0.206], [11.695, 0.831, 8.49]]}}, "run_times": ["a learned potential's quench at 0.5 K/ps in LAMMPS, 4 melts to a run, 4 runs (400 to 401 atoms): 5,199 to 5,375 s each on 4 vCPUs (AMD EPYC).", "a learned potential's quench of 6 small cells in LAMMPS (81 atoms): 192 s on 4 vCPUs (AMD EPYC).", "r²SCAN-D3 relaxation, 6 runs (80 to 83 atoms): 167 to 511 s each on 16 vCPUs (Intel Xeon).", "r²SCAN-D3 single point, 6 runs (80 to 83 atoms): 11 to 28 s each on 16 vCPUs (AMD EPYC, Intel Xeon).", "HSE06 single point, 6 runs (80 to 83 atoms): 35 to 108 s each on 16 vCPUs (AMD EPYC, Intel Xeon)."]}